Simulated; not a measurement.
{"series": "Core-level shifts of the host's atoms around a guest on a site of Ga next to Ga on a site of Sb in zinc-blende GaSb", "what_changes": "the guest and the charge, and with them at times the shape or the kind of site", "about": "These values are gathered from the members' own records, and the series may have further members that aren't given here. A pair of members is compared in the methods that have both. The methods disagree on it if two put it in opposite orders, each by more than any stated margin, and it's otherwise too close to tell if one is within that margin. Signs are counted likewise. A percentage is null where the mean size is within the margin. Agreement between methods doesn't show that they're right.", "quantities": [{"quantity": "the Ga 2p shift of the defect's own Ga, or else of the one whose bonds it changes most, or if our count of bonds finds none, of the one within 5.5 Å that has the largest initial-state shift, against its own site in the perfect crystal (or, if it's on none, the mean of the sites), in eV", "methods_and_checks": ["Each is a ΔSCF shift in VASP, with a whole core hole, on r²SCAN's structure in a cell of 216 sites, and is positive for a higher binding energy. A small v is a vacancy. This method missed its lab check: r²SCAN's shifts of hosts' atoms were a mean 56% off those measured for the same bonds at surfaces, at interfaces and in films, mostly too large at charged defects and too small at neutral ones, and its shifts of guests were 89% off. That of Si–H in silicon had the wrong sign, and no metal's line was checked. With one k-point, atoms that should be alike beside a deep defect in silicon can differ in their places and shifts, and the most shifted of them is the one given. This host's narrow gap probably gives it the same error."], "members": [{"member": "Be_Ga–Ga_Sb(-1)", "note": "The Ga is part of the defect itself, on no site of Ga's own or sharing one, and has 3 Ga at 2.43 Å. With the hole the far atoms feel only part of the charge that they do of a hole in the perfect crystal (61% in r²SCAN and 65% in PBEsol). So some charge may have fallen towards that hole, or another final state may lie close by, and this shift is less sure.", "r²SCAN": -0.75, "HSE06": -0.68, "PBEsol": -0.71}, {"member": "Ga_Sb–Zn_Ga(-1)", "note": "The Ga is part of the defect itself, on no site of Ga's own or sharing one, and has 3 Ga at 2.43 Å. With the hole the far atoms feel only part of the charge that they do of a hole in the perfect crystal (64% in r²SCAN and 58% in PBEsol). So some charge may have fallen towards that hole, or another final state may lie close by, and this shift is less sure.", "r²SCAN": -0.76, "HSE06": -0.68, "PBEsol": -0.72}], "agreement": {"margin": 0.1, "all methods": {"on_each_member's_sign": {"agree": 2, "disagree": 0}, "on_each_pair's_order": {"agree": 0, "disagree": 0, "too_close_to_tell": 1}}, "HSE06 against r²SCAN": {"on_each_member's_sign": {"agree": 2, "disagree": 0}, "on_each_pair's_order": {"agree": 0, "disagree": 0, "too_close_to_tell": 1}, "mean_difference": 0.075, "mean_absolute_difference_as_percent_of_the_mean_size": 9.9, "mean_absolute_difference_in_changes_between_members_as_percent_of_their_mean_size": null}, "PBEsol against r²SCAN": {"on_each_member's_sign": {"agree": 2, "disagree": 0}, "on_each_pair's_order": {"agree": 0, "disagree": 0, "too_close_to_tell": 1}, "mean_difference": 0.04, "mean_absolute_difference_as_percent_of_the_mean_size": 5.3, "mean_absolute_difference_in_changes_between_members_as_percent_of_their_mean_size": null}}}, {"quantity": "the Sb 3d shift of the defect's own Sb, or else of the one whose bonds it changes most, or if our count of bonds finds none, of the one within 5.5 Å that has the largest initial-state shift, against its own site in the perfect crystal (or, if it's on none, the mean of the sites), in eV", "methods_and_checks": ["Each is a ΔSCF shift in VASP, with a whole core hole, on r²SCAN's structure in a cell of 216 sites, and is positive for a higher binding energy. A small v is a vacancy. This method missed its lab check: r²SCAN's shifts of hosts' atoms were a mean 56% off those measured for the same bonds at surfaces, at interfaces and in films, mostly too large at charged defects and too small at neutral ones, and its shifts of guests were 89% off. That of Si–H in silicon had the wrong sign, and no metal's line was checked. With one k-point, atoms that should be alike beside a deep defect in silicon can differ in their places and shifts, and the most shifted of them is the one given. This host's narrow gap probably gives it the same error."], "members": [{"member": "Be_Ga–Ga_Sb(-1)", "note": "The Sb is on or near a site of its own, 2.4 Å from the nearest part of the defect, and has 1 Be at 2.41 Å and 3 Ga at 2.66 to 2.67 Å.", "r²SCAN": -0.26, "HSE06": -0.25, "PBEsol": -0.26}, {"member": "Ga_Sb–Zn_Ga(-1)", "note": "The Sb is on or near a site of its own, 2.6 Å from the nearest part of the defect, and has 1 Zn at 2.58 Å and 3 Ga at 2.64 to 2.66 Å.", "r²SCAN": -0.31, "HSE06": -0.31, "PBEsol": -0.29}], "agreement": {"margin": 0.1, "all methods": {"on_each_member's_sign": {"agree": 2, "disagree": 0}, "on_each_pair's_order": {"agree": 0, "disagree": 0, "too_close_to_tell": 1}}, "HSE06 against r²SCAN": {"on_each_member's_sign": {"agree": 2, "disagree": 0}, "on_each_pair's_order": {"agree": 0, "disagree": 0, "too_close_to_tell": 1}, "mean_difference": 0.005, "mean_absolute_difference_as_percent_of_the_mean_size": 1.8, "mean_absolute_difference_in_changes_between_members_as_percent_of_their_mean_size": null}, "PBEsol against r²SCAN": {"on_each_member's_sign": {"agree": 2, "disagree": 0}, "on_each_pair's_order": {"agree": 0, "disagree": 0, "too_close_to_tell": 1}, "mean_difference": 0.01, "mean_absolute_difference_as_percent_of_the_mean_size": 3.5, "mean_absolute_difference_in_changes_between_members_as_percent_of_their_mean_size": null}}}]}